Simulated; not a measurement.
{"reaction": "Ir(MeCp)(cod) + AlH3 → IrH(cod) + AlH2(MeCp)", "what": "Exchange of ligands in the gas: MeCp on Ir changes places with H on the Al of AlH3.", "abbreviations": {"MeCp": "methylcyclopentadienyl, C6H7", "cod": "1,5-cyclooctadiene, C8H12"}, "about": "One reaction of two uncharged molecules in the gas. The first is a precursor for atomic layer or chemical vapour deposition, a fragment of one or the product of its earlier exchanges, and the other a co-reactant, etchant, by-product or radical that it may meet. Such reactions run where doses overlap, and are only analogues of those on a surface. The reaction was listed by rule, so the same pair may react faster in another way, and its molecules may never have been made. Each is taken as a monomer, though some, such as BH3 and many of Al's, dimerise. Formulas show which atoms are joined, and no multiple bonds.", "method": {"program": "PySCF 2.15.1, in Gaussian basis sets with density fitting. Elements beyond Kr have scalar-relativistic core potentials, and lighter ones no relativity.", "search": "The learned potential OrbMol-v2 searched each molecule's shapes, conformers and spins. It sought the path from random guesses with the bonds half made, and by drawing the free molecules together, and followed each saddle down on both sides. Isomers of one complex are taken to interconvert freely.", "structures": "The lowest few forms of each molecule and the lowest path's saddles were relaxed in ωB97X-D3(BJ), in def2-TZVP with def2-SVP on C and H. So were that path's intermediates, and the reactants' complex and the deepest one where the potential binds them by over 34 kJ/mol, in one whole spin. That functional also gave the harmonic vibrations (by finite differences), the dipoles, the Mayer bond orders and the Hirshfeld charges, whose free atoms are spherical, spin-restricted Hartree–Fock ones.", "energies": "Single points on those structures in def2-TZVPD, with no counterpoise correction. ωB97M-V is the main method, and each molecule has the spin that is lowest in it. Open shells are unrestricted, and so is a singlet saddle, pair's complex or molecule with a partly filled d shell, where ωB97X-D3(BJ) finds that lower. Those states were tested for stability only in that functional, from which the others start. The d⁰ molecules of Cr, Ru and Os were tested too, unless a doubt says otherwise, but are taken as open shells only where all four functionals prefer that by 8 kJ/mol or more, since exact exchange favours it. Other singlet molecules are restricted and untested. r²SCAN has no exact exchange, and usually puts barriers too low. Spin–orbit coupling is left out, but for the levels of free O, OH and halogen atoms, which are from separate first-order PBE0 runs in our DFT code.", "thermal_terms": "Ideal gases at 1 bar, of rigid rotors with unscaled harmonic vibrations, each in one conformer. The entropy of modes under about 100 cm⁻¹ is damped by Grimme's formula. All the methods share these terms.", "rates": "Transition-state theory from the free reactants over each saddle, with Eckart's tunnelling. That is in series with their meeting, as hard spheres 5 Å across, and with the products' parting, by detailed balance with such a meeting (or for a single product, with its falling apart at kT/h). They're forward rates, in the limit of high pressure, with any complex in a steady state. An error of 10 kJ/mol changes one eightfold at 300 °C. The shared entropies' error can be tenfold too, and isn't in the spread."}, "known_errors": ["Against measurements on small molecules, ωB97M-V missed three of our five marks. Its reaction enthalpies are off by 7 kJ/mol on average (8%) in 27 cases with no transition metal, which passed, and by 20 (24%) in 14 with one, which missed. Its 16 rates of abstraction are off threefold on average, which passed. Its 12 other rates are off twentyfold, and their changes between like cases by 106%, which missed. The worst are its only two of transition metals: Ti(NMe2)4 with NH3 is ten million times too slow, for no known reason, and Fe(CO)4 with H2, which changes spin, 20,000 times too fast. Its 20 activation energies are off by 7 kJ/mol (42%), which missed. In that order CCSD(T), which lacks that Ti case, is off by 6%, 16%, elevenfold, eightfold and 21%. Four more cases have no calculated rate. Nearly all the rates are of silanes and germanes, and none is of Mo, W, Ru, Rh or Ir, nor of an exchange between centres, a silylation, an addition to an oxo or a transfer of O.", "In 47 random cases with a rate, most of them small, a separate search from other random starts gave one over ten times higher in 1 (2%), by 300,000 times, and over ten times lower in 2.", "DFT refines only the potential's lowest saddle for a stage, unless that fails. "], "molecules": {"Ir(MeCp)(cod)": {"spin": "singlet", "reacting_bonds": ["Ir–C 2.20 Å, order 0.47; summed over that group's 5 donor atoms, 1.95"], "charges_e": ["Ir +0.19"], "dipole_D": 1.23, "symmetry_number": 1}, "AlH3": {"spin": "singlet", "reacting_bonds": ["Al–H 1.59 Å, order 0.95"], "charges_e": ["Al +0.49"], "dipole_D": 0.0, "symmetry_number": 6}, "IrH(cod)": {"spin": "singlet", "reacting_bonds": ["Ir–H 1.64 Å, order 0.91"], "charges_e": ["Ir +0.16"], "dipole_D": 2.11, "symmetry_number": 1}, "AlH2(MeCp)": {"spin": "singlet", "reacting_bonds": ["Al–C 2.22 Å, order 0.47; summed over that group's 5 donor atoms, 1.86"], "charges_e": ["Al +0.39"], "dipole_D": 2.04, "symmetry_number": 1}}, "reaction_enthalpy_at_298_K_kJ_mol": {"ωB97M-V": 151.8, "PW6B95-D3(BJ)": 134.5, "PBE0-D3(BJ)": 139.0, "r²SCAN-D4": 126.5, "range": "25.3 kJ/mol, 18% of their mean size", "signs": "agree"}, "of_which_zero_point_kJ_mol": 3.2, "reaction_entropy_at_298_K_J_mol_K": 58.6, "ωB97M-V_reaction_free_energy_at_1_bar_kJ_mol": {"100 °C": 129.8, "200 °C": 123.8, "300 °C": 117.8, "400 °C": 111.7}, "paths": [{"whole_spin": "singlet", "tries": 96, "path": "The lowest found. A lower one may exist.", "stages": [{"imaginary_mode_cm-1": "332i", "enthalpy_over_the_free_reactants_at_298_K_kJ_mol": {"ωB97M-V": 30.5, "PW6B95-D3(BJ)": 17.5, "PBE0-D3(BJ)": 16.6, "r²SCAN-D4": 10.2, "range": "20.3 kJ/mol, 109% of their mean size", "signs": "agree"}, "of_which_zero_point_kJ_mol": 6.4, "entropy_at_298_K_J_mol_K": -164.0, "parting": ["Ir–C 2.16 Å, order 0.44; summed over that group's 5 donor atoms, 1.60", "Al–H 1.60 Å, order 0.80"], "forming": ["Ir–H 2.33 Å, order 0.14", "Al–C 2.28 Å, order 0.35; summed over that group's 5 donor atoms, 0.43"], "other_bonds_between_the_two": ["Ir–Al 2.99 Å, order 0.19"], "charge_on_the_first_reactants_atoms_e": 0.25, "structure_Å": "Ir 0.00 0.00 0.00; C 0.12 -3.17 1.03; H 0.76 -3.44 0.18; H -0.93 -3.36 0.76; H 0.38 -3.84 1.87; C 0.33 -1.73 1.42; C -0.67 -0.82 1.89; H -1.74 -1.01 1.97; C 0.02 0.39 2.26; H -0.44 1.29 2.65; C 1.43 0.11 2.29; H 2.20 0.81 2.61; C 1.65 -1.18 1.80; H 2.54 -1.79 1.99; C -0.13 1.77 -1.20; H 0.57 2.52 -0.83; C -1.32 1.58 -0.44; H -1.43 2.23 0.44; C -2.63 1.07 -1.00; H -3.13 1.86 -1.59; H -3.29 0.85 -0.14; C -2.44 -0.21 -1.83; H -2.31 0.03 -2.90; H -3.35 -0.83 -1.77; C -1.25 -1.02 -1.33; H -1.50 -2.00 -0.93; C 0.07 -0.88 -1.90; H 0.70 -1.78 -1.87; C 0.42 0.08 -3.02; H 1.51 0.08 -3.11; H 0.02 -0.28 -3.98; C -0.06 1.51 -2.71; H -1.04 1.71 -3.17; H 0.64 2.24 -3.16; Al 2.94 -0.56 0.02; H 3.01 -1.94 -0.78; H 4.21 -0.10 0.87; H 2.14 0.66 -0.64"}, {"no_saddle_in_DFT": "On the potential the free products can fall together into an intermediate with both the old and the new bonds with no barrier. ωB97X-D3(BJ) single points at 18 places on that approach, from +6 to -237 kJ/mol over those molecules in their lowest spins, rise by 6 kJ/mol, so there may be a barrier of up to about that, but a search from their top found no saddle of this reaction."}], "lowest_complexes_found": [{"what": "an intermediate with both the old and the new bonds", "enthalpy_over_the_free_reactants_at_298_K_kJ_mol": {"ωB97M-V": -66.8, "PW6B95-D3(BJ)": -64.5, "PBE0-D3(BJ)": -84.3, "r²SCAN-D4": -90.6, "range": "26.1 kJ/mol, 34% of their mean size", "signs": "agree"}, "entropy_at_298_K_J_mol_K": -167.5, "parting": ["Ir–C 2.26 Å, order 0.55; summed over that group's 5 donor atoms, 1.03", "Al–H 1.85 Å, order 0.36"], "forming": ["Ir–H 1.68 Å, order 0.58", "Al–C 1.98 Å, order 0.87; summed over that group's 5 donor atoms, 1.18"], "other_bonds_between_the_two": ["Ir–Al 2.42 Å, order 0.59", "Ir–H 1.74 Å, order 0.46"], "charge_on_the_first_reactants_atoms_e": -0.13}, {"what": "the reactants' complex", "enthalpy_over_the_free_reactants_at_298_K_kJ_mol": {"ωB97M-V": -70.1, "PW6B95-D3(BJ)": -77.3, "PBE0-D3(BJ)": -71.0, "r²SCAN-D4": -66.8, "range": "10.5 kJ/mol, 15% of their mean size", "signs": "agree"}, "entropy_at_298_K_J_mol_K": -168.8, "parting": ["Ir–C 2.22 Å, order 0.41; summed over that group's 5 donor atoms, 2.02", "Al–H 1.62 Å, order 0.94"], "forming": ["Ir–H 3.41 Å, order 0.00", "Al–C 2.83 Å, order 0.10"], "other_bonds_between_the_two": ["Ir–Al 2.72 Å, order 0.39"], "charge_on_the_first_reactants_atoms_e": 0.4}]}], "rates": {"°C": [100, 200, 300, 400], "log10_rate_constant_cm3_per_molecule_and_s": {"ωB97M-V": [-27.8, -23.2, -20.2, -18.2], "PW6B95-D3(BJ)": [-25.4, -21.3, -18.7, -16.8], "PBE0-D3(BJ)": [-26.0, -21.8, -19.1, -17.2], "r²SCAN-D4": [-24.2, -20.4, -17.9, -16.2], "range": [3.6, 2.8, 2.3, 2.0]}, "ωB97M-V_log10_chance_per_collision": [-18.4, -13.9, -11.0, -8.9], "ωB97M-V_limited_at_300_°C_by": "the products' parting, so this is only a ceiling, and the need to line up can make the real rate far lower", "ωB97M-V_tunnelling_factor_at_the_highest_saddle": [1.0, 1.0, 1.0, 1.0]}, "doubts": ["Some of these results are doubtful; see the notes after them."], "notes_on_the_results": {"doubts": ["A stage of the singlet path has no saddle in DFT, and its rate takes that stage to be no bottleneck."]}, "run_times": ["search over shapes, conformers and spins, with the learned potential OrbMol-v2 (34 atoms): 148 s on 16 vCPUs (Intel Xeon).", "ωB97X-D3(BJ) relaxations and vibrations, and single points in four functionals, in PySCF (34 atoms): 7,459 s on 16 vCPUs (Intel Xeon).", "search over shapes, conformers and spins, with the learned potential OrbMol-v2, 3 runs (4 to 22 atoms): 13 to 72 s each on 4 vCPUs (AMD EPYC, Intel Xeon).", "ωB97X-D3(BJ) relaxations and vibrations, and single points in four functionals, in PySCF (4 atoms): 15 s on 4 vCPUs (AMD EPYC).", "ωB97X-D3(BJ) relaxations and vibrations, and single points in four functionals, in PySCF, 2 runs (16 to 22 atoms): 487 to 1,686 s each on 8 vCPUs (AMD EPYC, Intel Xeon).", "search for a reaction's path, with the learned potential OrbMol-v2 (38 atoms): 1,450 s on 16 vCPUs (Intel Xeon).", "ωB97X-D3(BJ) saddle search and vibrations, and single points in four functionals, in PySCF (38 atoms): 6,701 s on 16 vCPUs (AMD EPYC).", "ωB97X-D3(BJ) single points along a path, and a saddle search from its top, in PySCF (38 atoms): 8,874 s on 16 vCPUs (AMD EPYC).", "ωB97X-D3(BJ) relaxation of a complex, its vibrations, and single points in four functionals, in PySCF, 2 runs (38 atoms): 9,445 to 10,346 s each on 16 vCPUs (AMD EPYC)."]}